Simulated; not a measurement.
{"series": "Reactions with BBr3 in the gas: exchange of ligands, by its B–Br, at a precursor's H", "what_changes": "the precursor, which may be a fragment of one or the product of its earlier exchanges, and may never have been made", "about": "These values are gathered from the members' own records, and the series may have further members that aren't given here. A pair of members is compared in the methods that have both. The methods disagree on it if two put it in opposite orders, each by more than any stated margin, and it's otherwise too close to tell if one is within that margin. Signs are counted likewise. A percentage is null where the mean size is within the margin. Agreement between methods doesn't show that they're right.", "quantities": [{"quantity": "the reaction's enthalpy at 298 K, in kJ/mol", "methods_and_checks": ["Single points in def2-TZVPD in PySCF, on ωB97X-D3(BJ) structures (or in a few cases ωB97X-V's) that the learned potential OrbMol-v2 proposed, with harmonic thermal terms. Each is one reaction of free molecules in the gas, which was listed by rule, and the pair may react faster in another way. Against measurements on small molecules, ωB97M-V missed three of our five marks. Its reaction enthalpies are off by 7 kJ/mol on average (8%) in 27 cases with no transition metal, which passed, and by 20 (24%) in 14 with one, which missed. Its 16 rates of abstraction are off threefold on average, which passed. Its 12 other rates are off twentyfold, and their changes between like cases by 106%, which missed. The worst are its only two of transition metals: Ti(NMe2)4 with NH3 is ten million times too slow, for no known reason, and Fe(CO)4 with H2, which changes spin, 20,000 times too fast. Its 20 activation energies are off by 7 kJ/mol (42%), which missed. In that order CCSD(T), which lacks that Ti case, is off by 6%, 16%, elevenfold, eightfold and 21%. Four more cases have no calculated rate. Nearly all the rates are of silanes and germanes, and none is of Mo, W, Ru, Rh or Ir, nor of an exchange between centres, a silylation, an addition to an oxo or a transfer of O."], "members": [{"member": "SiH2I2 + BBr3 → SiHBrI2 + BHBr2", "ωB97M-V": -22.4, "PW6B95-D3(BJ)": -23.2, "PBE0-D3(BJ)": -21.0, "r²SCAN-D4": -19.7}, {"member": "SiH3N(CH3)2 + BBr3 → SiH2BrN(CH3)2 + BHBr2", "ωB97M-V": -48.9, "PW6B95-D3(BJ)": -47.7, "PBE0-D3(BJ)": -47.1, "r²SCAN-D4": -46.7}, {"member": "SiHCl3 + BBr3 → SiBrCl3 + BHBr2", "ωB97M-V": -19.0, "PW6B95-D3(BJ)": -17.7, "PBE0-D3(BJ)": -16.5, "r²SCAN-D4": -16.0}], "agreement": {"margin": 4.0, "all methods": {"on_each_member's_sign": {"agree": 3, "disagree": 0}, "on_each_pair's_order": {"agree": 2, "disagree": 0, "too_close_to_tell": 1}}, "PW6B95-D3(BJ) against ωB97M-V": {"on_each_member's_sign": {"agree": 3, "disagree": 0}, "on_each_pair's_order": {"agree": 2, "disagree": 0, "too_close_to_tell": 1}, "mean_difference": 0.567, "mean_absolute_difference_as_percent_of_the_mean_size": 3.7, "mean_absolute_difference_in_changes_between_members_as_percent_of_their_mean_size": 7.0}, "PBE0-D3(BJ) against ωB97M-V": {"on_each_member's_sign": {"agree": 3, "disagree": 0}, "on_each_pair's_order": {"agree": 2, "disagree": 0, "too_close_to_tell": 1}, "mean_difference": 1.9, "mean_absolute_difference_as_percent_of_the_mean_size": 6.3, "mean_absolute_difference_in_changes_between_members_as_percent_of_their_mean_size": 3.7}, "r²SCAN-D4 against ωB97M-V": {"on_each_member's_sign": {"agree": 3, "disagree": 0}, "on_each_pair's_order": {"agree": 2, "disagree": 0, "too_close_to_tell": 1}, "mean_difference": 2.63, "mean_absolute_difference_as_percent_of_the_mean_size": 8.7, "mean_absolute_difference_in_changes_between_members_as_percent_of_their_mean_size": 2.7}}}, {"quantity": "the enthalpy of the fastest path's highest saddle over the free reactants at 298 K, in kJ/mol", "methods_and_checks": ["Single points in def2-TZVPD in PySCF, on ωB97X-D3(BJ) structures (or in a few cases ωB97X-V's) that the learned potential OrbMol-v2 proposed, with harmonic thermal terms. Each is one reaction of free molecules in the gas, which was listed by rule, and the pair may react faster in another way. Against measurements on small molecules, ωB97M-V missed three of our five marks. Its reaction enthalpies are off by 7 kJ/mol on average (8%) in 27 cases with no transition metal, which passed, and by 20 (24%) in 14 with one, which missed. Its 16 rates of abstraction are off threefold on average, which passed. Its 12 other rates are off twentyfold, and their changes between like cases by 106%, which missed. The worst are its only two of transition metals: Ti(NMe2)4 with NH3 is ten million times too slow, for no known reason, and Fe(CO)4 with H2, which changes spin, 20,000 times too fast. Its 20 activation energies are off by 7 kJ/mol (42%), which missed. In that order CCSD(T), which lacks that Ti case, is off by 6%, 16%, elevenfold, eightfold and 21%. Four more cases have no calculated rate. Nearly all the rates are of silanes and germanes, and none is of Mo, W, Ru, Rh or Ir, nor of an exchange between centres, a silylation, an addition to an oxo or a transfer of O."], "members": [{"member": "SiH2I2 + BBr3 → SiHBrI2 + BHBr2", "ωB97M-V": 77.8, "PW6B95-D3(BJ)": 65.7, "PBE0-D3(BJ)": 58.4, "r²SCAN-D4": 69.5}, {"member": "SiH3N(CH3)2 + BBr3 → SiH2BrN(CH3)2 + BHBr2", "ωB97M-V": 21.5, "PW6B95-D3(BJ)": 14.7, "PBE0-D3(BJ)": 11.2, "r²SCAN-D4": 20.6}, {"member": "SiHCl3 + BBr3 → SiBrCl3 + BHBr2", "ωB97M-V": 105.0, "PW6B95-D3(BJ)": 96.3, "PBE0-D3(BJ)": 88.1, "r²SCAN-D4": 98.4}], "agreement": {"margin": 4.0, "all methods": {"on_each_member's_sign": {"agree": 3, "disagree": 0}, "on_each_pair's_order": {"agree": 3, "disagree": 0}}, "PW6B95-D3(BJ) against ωB97M-V": {"on_each_member's_sign": {"agree": 3, "disagree": 0}, "on_each_pair's_order": {"agree": 3, "disagree": 0}, "mean_difference": -9.2, "mean_absolute_difference_as_percent_of_the_mean_size": 13.5, "mean_absolute_difference_in_changes_between_members_as_percent_of_their_mean_size": 6.3}, "PBE0-D3(BJ) against ωB97M-V": {"on_each_member's_sign": {"agree": 3, "disagree": 0}, "on_each_pair's_order": {"agree": 3, "disagree": 0}, "mean_difference": -15.5, "mean_absolute_difference_as_percent_of_the_mean_size": 22.8, "mean_absolute_difference_in_changes_between_members_as_percent_of_their_mean_size": 10.9}, "r²SCAN-D4 against ωB97M-V": {"on_each_member's_sign": {"agree": 3, "disagree": 0}, "on_each_pair's_order": {"agree": 3, "disagree": 0}, "mean_difference": -5.27, "mean_absolute_difference_as_percent_of_the_mean_size": 7.7, "mean_absolute_difference_in_changes_between_members_as_percent_of_their_mean_size": 8.9}}}]}